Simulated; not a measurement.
{"series": "Adsorption of fluorinating gases on Ru(0001), with a quarter layer of O in hcp hollows (2×2)", "what_changes": "the gas", "about": "These values are gathered from the members' own records, and the series may have further members that aren't given here. A pair of members is compared in the methods that have both. The methods disagree on it if two put it in opposite orders, each by more than any stated margin, and it's otherwise too close to tell if one is within that margin. Signs are counted likewise. A percentage is null where the mean size is within the margin. Agreement between methods doesn't show that they're right.", "quantities": [{"quantity": "adsorption energy, in eV", "methods_and_checks": ["Plane-wave PAW DFT, with one adsorbate in a periodic slab's cell. A learned potential proposed the poses, r²SCAN+rVV10 relaxed the best, and the other functionals took its lowest structure, which they relaxed again on metals and left as it was elsewhere, so another form may be lower in them. Each value is for the lowest structure found in which the adsorbate stays whole, counted from the clean slab and the free adsorbate, and is negative for binding. A member that reacted in every start, or in effect in its lowest structure, is missing. Reactions weren't searched for and no barrier was calculated, so a member with no remark on a lower product may be only metastable too. Members can also differ in their cell, as each one's coverage shows, and unlike surfaces in their slab's thickness and in how fully they're ended."], "members": [{"member": "HF", "note": "1.0 per nm²; F bonded to the surface's Ru at 2.40 Å, hydrogen-bonded; its class is unchecked against measurements", "r²SCAN+rVV10": -0.55, "rev-vdW-DF2": -0.39, "vdW-DF2": -0.34, "RPBE": -0.16}, {"member": "NF3", "note": "1.0 per nm²; N bonded to the surface's Ru at 2.19 Å; the search also met a lower product of a reaction, at -5.64 eV in r²SCAN+rVV10; its class is unchecked against measurements", "r²SCAN+rVV10": -0.71, "rev-vdW-DF2": -0.52}, {"member": "SF4", "note": "1.0 per nm²; S bonded to the surface's Ru at 2.35 Å, with 1 Ru–O bond of the slab opened; the search also met a lower product of a reaction, at -1.92 eV in r²SCAN+rVV10; its class is unchecked against measurements", "r²SCAN+rVV10": -0.93, "rev-vdW-DF2": -0.7}, {"member": "SF6", "note": "1.0 per nm²; F partly bonded to the surface's Ru at 2.65 Å; the search also met a lower product of a reaction, at -2.05 eV in r²SCAN+rVV10; its class is unchecked against measurements", "r²SCAN+rVV10": -0.39, "rev-vdW-DF2": -0.25}, {"member": "ClF3", "note": "1.0 per nm²; F bonded to the surface's Ru at 2.05 Å, with 1 Cl–F bond much stretched; the search also met a lower product of a reaction, at -9.67 eV in r²SCAN+rVV10; its class is unchecked against measurements; its own record has a doubt", "r²SCAN+rVV10": -1.16}], "agreement": {"margin": 0.05, "all methods": {"on_each_member's_sign": {"agree": 4, "disagree": 0}, "on_each_pair's_order": {"agree": 6, "disagree": 0}}, "rev-vdW-DF2 against r²SCAN+rVV10": {"on_each_member's_sign": {"agree": 4, "disagree": 0}, "on_each_pair's_order": {"agree": 6, "disagree": 0}, "mean_difference": 0.18, "mean_absolute_difference_as_percent_of_the_mean_size": 27.9, "mean_absolute_difference_in_changes_between_members_as_percent_of_their_mean_size": 16.9}}}]}